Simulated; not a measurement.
{"formula": "MgHf2O5", "space_group": "Cmcm", "property": "phonon spectrum", "method": {"name": "harmonic phonons by finite displacements in r²SCAN", "program": "The DFT code for the forces and phonopy 4.13 for the interpolation, with our own scripts for the force constants and sums", "known_error": "In our tests of r²SCAN on insulators without moments, the highest optical frequency at Γ, without any longitudinal shift, was typically 1.3% from the measured one (91 crystals) and the entropy at 298 K 1.2% (62), with nine in ten within about 6 and 4%, but one soft polar mode was 30% too low."}, "notes": ["The force constants are from frozen waves at 12 distinct wavevectors, on a superlattice that is at least 15 Å across.", "The LO–TO splitting is from Born charges and ε∞ found by perturbation theory with r²SCAN.", "The optical frequencies at Γ are without the shift of the longitudinal modes.", "The sums over the modes are given whether or not the crystal survives to each temperature, and leave out anharmonicity and thermal expansion.", "An instability between the calculated wavevectors could be missed, as could a weak one to a uniform strain.", "The Debye temperature is that of a Debye spectrum with the same mean frequency, and can lie far from the usual one, which rests on the sound waves.", "The dispersion's lines are in the reciprocal axes of the conventional cell, and run from Γ up to the wave that doubles the primitive cell. A point with * is interpolated, which is least sure for the lowest branches, and can make a real mode imaginary. At ζ = 0 the longitudinal modes have their shift for that direction.", "Wavevectors q are in the reciprocal axes of the conventional cell. After ≡ comes the shortest equivalent one.", "The values leave out spin–orbit coupling.", "The remaining notes are on the crystal's structure and ground state.", "The gap in r²SCAN is typically 20 to 30% too narrow, by our tests."], "values": {"has_imaginary_modes": false, "highest_frequency_cm-1": 799, "optical_frequencies_at_gamma_cm-1": [66, 75, 115, 128, 130, 131, 150, 163, 167, 171, 202, 212, 233, 239, 266, 267, 295, 301, 312, 314, 341, 344, 347, 348, 362, 362, 372, 372, 395, 444, 465, 466, 474, 519, 535, 555, 582, 617, 636, 641, 645, 689, 699, 732, 746], "highest_longitudinal_frequency_at_gamma_cm-1": 799, "frequencies_at_zone_boundary_cm-1": {"q = (0, 0, 1/2)": [45, 45, 50, 50, 86, 86, 123, 123, 153, 153, 158, 158, 185, 185, 217, 217, 259, 259, 296, 296, 321, 321, 333, 333, 346, 346, 355, 355, 371, 371, 388, 388, 459, 459, 491, 491, 545, 545, 596, 596, 641, 641, 645, 645, 710, 710, 742, 742], "q = (1, 0, 0) ≡ (0, 1, 0)": [52, 69, 79, 99, 112, 115, 116, 122, 129, 147, 156, 167, 181, 197, 206, 240, 241, 243, 269, 281, 290, 301, 326, 335, 341, 350, 350, 352, 361, 362, 405, 440, 459, 465, 507, 524, 535, 555, 568, 568, 578, 591, 636, 645, 717, 747, 750, 792], "q = (1, 0, 1/2) ≡ (0, 1, 1/2)": [69, 69, 90, 90, 111, 111, 115, 115, 146, 146, 152, 152, 189, 189, 218, 218, 262, 262, 269, 269, 292, 292, 330, 330, 343, 343, 354, 354, 355, 355, 430, 430, 465, 465, 515, 515, 545, 545, 567, 567, 582, 582, 641, 641, 727, 727, 776, 776], "q = (1/2, 1/2, 0)": [79, 92, 101, 109, 125, 130, 159, 160, 162, 178, 182, 193, 207, 209, 224, 234, 245, 255, 283, 286, 293, 312, 324, 333, 347, 361, 371, 371, 388, 388, 404, 407, 440, 460, 476, 479, 519, 519, 529, 530, 623, 655, 684, 715, 776, 777, 779, 780], "q = (1/2, 1/2, 1/2)": [89, 89, 104, 104, 128, 128, 158, 158, 170, 170, 189, 189, 211, 211, 223, 223, 263, 263, 263, 263, 317, 317, 318, 318, 365, 365, 373, 373, 385, 385, 402, 402, 468, 468, 481, 481, 493, 493, 538, 538, 635, 635, 703, 703, 778, 778, 779, 779]}, "dispersion_cm-1": {"(ζ, 0, 0)": {"ζ = 0": [0, 0, 0, 66, 75, 115, 128, 130, 131, 150, 163, 167, 171, 202, 212, 233, 239, 266, 279, 295, 301, 312, 314, 341, 344, 347, 362, 362, 372, 372, 395, 427, 444, 465, 466, 474, 519, 535, 582, 617, 636, 641, 645, 689, 699, 732, 746, 762], "ζ = 1/2": [92, 92, 106, 110, 117, 139, 150, 153, 162, 182, 183, 193, 199, 208, 213, 235, 261, 266, 272, 299, 308, 309, 323, 327, 341, 359, 359, 373, 384, 391, 392, 421, 439, 461, 476, 481, 519, 519, 529, 530, 623, 655, 684, 715, 776, 777, 778, 781], "ζ = 1": [52, 69, 79, 99, 112, 115, 116, 122, 129, 147, 156, 167, 181, 197, 206, 240, 241, 243, 269, 281, 290, 301, 326, 335, 341, 350, 350, 352, 361, 362, 405, 440, 459, 465, 507, 524, 535, 555, 568, 568, 578, 591, 636, 645, 717, 747, 750, 792]}, "(0, ζ, 0)": {"ζ = 0": [0, 0, 0, 66, 75, 115, 128, 130, 131, 150, 163, 167, 171, 202, 212, 233, 239, 266, 267, 298, 301, 312, 314, 344, 347, 348, 355, 362, 362, 372, 387, 444, 465, 466, 474, 519, 535, 546, 555, 582, 617, 636, 641, 645, 689, 732, 746, 799], "ζ = 1/2": [35, 45, 76, 87, 95, 114, 114, 122, 127, 153, 157, 158, 190, 194, 209, 238, 240, 254, 268, 289, 292, 301, 325, 335, 349, 353, 355, 357, 361, 377, 385, 442, 463, 464, 488, 521, 535, 555, 555, 575, 598, 614, 636, 645, 707, 742, 747, 796], "ζ = 1": [52, 69, 79, 99, 112, 115, 116, 122, 129, 147, 156, 167, 181, 197, 206, 240, 241, 243, 269, 281, 290, 301, 326, 335, 341, 350, 350, 352, 361, 362, 405, 440, 459, 465, 507, 524, 535, 555, 568, 568, 578, 591, 636, 645, 717, 747, 750, 792]}, "(0, 0, ζ)": {"ζ = 0": [0, 0, 0, 67, 75, 115, 128, 130, 131, 150, 163, 167, 171, 202, 212, 233, 239, 267, 295, 301, 301, 312, 341, 342, 344, 348, 362, 362, 372, 372, 373, 395, 444, 465, 474, 519, 535, 555, 573, 617, 636, 641, 645, 645, 699, 728, 732, 746], "ζ = 1/4*": [24, 26, 47, 61, 68, 114, 118, 126, 142, 152, 162, 165, 173, 197, 213, 225, 249, 265, 294, 298, 308, 319, 335, 341, 345, 350, 354, 360, 371, 371, 380, 393, 450, 464, 477, 509, 538, 552, 581, 610, 638, 644, 644, 645, 702, 720, 738, 745], "ζ = 1/2": [45, 45, 50, 50, 86, 86, 123, 123, 153, 153, 158, 158, 185, 185, 217, 217, 259, 259, 296, 296, 321, 321, 333, 333, 346, 346, 355, 355, 371, 371, 388, 388, 459, 459, 491, 491, 545, 545, 596, 596, 641, 641, 645, 645, 710, 710, 742, 742]}}, "density_of_states": {"bin_width_cm-1": 40, "percent_of_modes": [0, 3, 8, 9, 8, 6, 7, 7, 10, 5, 4, 6, 4, 5, 2, 3, 2, 3, 3, 5]}, "mean_frequency_cm-1": 362, "mean_frequency_by_element_cm-1": {"Mg": 304, "Hf": 170, "O": 450}, "debye_temperature_of_the_mean_frequency_K": 694, "widest_gap_cm-1": 0, "zero_point_energy_meV_per_atom": 67.3, "vibrational_free_energy_meV_per_atom": {"50 K": 67, "100 K": 66, "200 K": 57, "298 K": 41, "600 K": -45, "1000 K": -214}, "vibrational_entropy_J_per_K_mol_atoms": {"50 K": 1.2, "100 K": 4.6, "200 K": 12.4, "298 K": 19.3, "600 K": 34.2, "1000 K": 46.3}, "isochoric_heat_capacity_J_per_K_mol_atoms": {"50 K": 2.8, "100 K": 7.7, "200 K": 15.0, "298 K": 19.0, "600 K": 23.1, "1000 K": 24.2}, "isochoric_specific_heat_at_298_K_J_per_g_K": 0.329, "mean_on_site_force_constant_N_per_m": {"Mg": 147, "Hf": 431, "O": 226}, "rms_displacement_along_one_axis_at_298_K_Å": {"Mg": 0.077, "Hf": 0.058, "O": 0.081}, "rms_displacement_along_one_axis_at_0_K_Å": {"Mg": 0.051, "Hf": 0.027, "O": 0.055}, "rms_displacement_by_axis_at_298_K_Å": {"Mg": {"a": 0.088, "b": 0.073, "c": 0.07}, "Hf": {"a": 0.056, "b": 0.058, "c": 0.06}, "O": {"a": 0.094, "b": 0.074, "c": 0.075}}}, "structure": {"cell": {"a": 3.953, "b": 10.297, "c": 10.407}, "sites": [["Mg", "4c", 0, 0.1854, 0.25], ["Hf", "8f", 0, 0.1369, 0.5684], ["O", "4c", 0, 0.7717, 0.25], ["O", "8f", 0, 0.0491, 0.1136], ["O", "8f", 0, 0.3063, 0.0672]], "relaxed_in": "r²SCAN", "starting_structure": "a guess, made by putting other elements into another crystal's structure, and relaxing or resizing it with learned potentials"}, "ground_state": {"method": "r²SCAN", "program": "dft", "energy_above_hull_meV_per_atom": 42, "magnetic_order": "none"}, "notes_on_the_results": {"notes": ["The zone's boundary is listed only where a wave doubles the cell. The softest mode there has 81% of its kinetic energy on Hf and 16% on O, and moves the atoms mostly along b.", "The spectrum has no gap wider than 6 cm⁻¹."]}, "run_times": {"this_property": ["r²SCAN single point (16 atoms, 96 k-points): 17 s on 4 vCPUs (AMD EPYC).", "r²SCAN single point, 142 runs: from 7 s (16 atoms, 96 k-points) to 58 s (64 atoms, 24 k-points) on 16 vCPUs (AMD EPYC), summing to 81 min.", "r²SCAN DFPT permittivity and Born charges with their ground state (16 atoms, 48 k-points, further k-points of its own for the field's response): 12 s on 16 vCPUs (AMD EPYC).", "phonopy, phonon spectrum and thermal properties from given force constants (16 atoms): 8 s on 4 vCPUs (AMD EPYC).", "phonopy, phonon density of states from given force constants (16 atoms): 5 s on 4 vCPUs (AMD EPYC).", "phonopy, phonon dispersion from given force constants (16 atoms): 3 s on 4 vCPUs (AMD EPYC).", "Together these used 22 vCPU-hours."]}}